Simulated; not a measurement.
{"property": "ideal tensile strength", "host": "NiAl", "host_structure": "B2", "load": "tension along [2 2 1]", "series": ["Ideal strengths of B2 NiAl", "The ideal strength of B2 crystals in tension along [2 2 1]"], "definition": "The crystal is stretched along [2 2 1], which is z, with its atoms and the other five stresses relaxed. The x axis is along [1 -1 0]. The ideal strength is the first peak of the true stress against the engineering strain, along a path that keeps the cell's periodicity and the symmetry that the load leaves. It is an upper bound for a crystal with no defects, and real ones usually fail far below it.", "method": "r²SCAN, PBEsol and RPBE each relaxed the crystal and followed its own path, in VASP 6.6.1 (a patched build), in a cell of 2 atoms with 6,750 k-points and Methfessel–Paxton smearing of 0.2 eV. All values are from plane waves to 600 eV and the PAW datasets Ni_sv_GW and Al. Stresses were corrected for the basis's Pulay stress. An optimiser of ours relaxed whatever the load's symmetry leaves free, until what was left should change the stress by about 1% or 0.02 GPa, though a point, even the peak, can be some 6% high where the crystal is about to give way. The highest point was then nudged, within that symmetry, and relaxed again more tightly. A fall of under 2% or 0.12 GPa isn't counted as a peak. The peak is the highest calculated point, so its strain can be off by half a step, and its stress can be about 2% low. The runs had no spin, and at the highest stress a start from parallel moments found no lower state. r²SCAN's path was tested near its highest stress, and further back if it was unstable there. The test took the phonons by finite displacements (Phonopy), at the 16 wavevectors of a supercell of 32 atoms with 192 k-points, and long waves in every direction from the elastic constants under that stress. It misses instabilities at other wavevectors, and any that has healed by that strain. Wavevectors are in the conventional cell's reciprocal vectors. There is no spin–orbit coupling, zero-point motion or temperature.", "known_errors": "On the cases calculated so far, the main method missed its check against published measurements, most of them taken from abstracts or at second hand: the limit in tension should be at least the strength of the best whiskers, nanowires and sheets, and was 2.4 times that at the median of 31 axes. But it was over 10% below in 5, mostly fcc metals along [1 1 0], whose measurements are themselves doubtful. Over all, the order was right in 84% of the pairs whose measurements differ by over 30%. In a sample of cases, a finer k-mesh with less smearing moved most peaks by under 1%, but several metals' by up to 7%. Where a curve pauses, the mesh can also decide whether that pause counts as the first peak, and so change the value severalfold. Single points in a second code, our DFT code, on the same structures gave most peak stresses within 2%, and all over 1 GPa within 6%. A metal's first slope is less certain than its peak. ", "peak_stress_GPa": {"r2SCAN": 25.2, "PBEsol": 23.0, "RPBE": 19.6}, "agreement": "The methods span 5.6 GPa, or 25% of their mean size.", "strain_at_the_peak_percent": {"r2SCAN": 20.0, "PBEsol": 20.0, "RPBE": 20.0}, "how_the_path_ends": {"r2SCAN, PBEsol and RPBE": "The stress passes through a smooth peak."}, "earlier_instability": "In r²SCAN the path becomes unstable at about 9.9% strain and 19.6 GPa, which is 78% of its highest stress, by a soft phonon at q = (0.5, 0.5, 0). Beyond that the crystal would leave this path. It may fail there, or turn into a less symmetric form that carries more, which wasn't followed.", "peak_stress_over_modulus_under_this_load_r2SCAN": 0.094, "unstrained_crystal": {"space_group": "Pm-3m (221)", "conventional_cell_to_which_the_indices_refer": {"r2SCAN": {"a_ang": 2.86}, "PBEsol": {"a_ang": 2.864}, "RPBE": {"a_ang": 2.916}}, "modulus_under_this_load_from_the_elastic_constants_r2SCAN_GPa": 268, "the_same_from_a_parabola_through_the_path's_first_three_points_r2SCAN_GPa": 265, "structure_r2SCAN": {"cell_ang": [[2.023, 0.674, 1.907], [-2.023, 0.674, 1.907], [0.0, -2.697, 0.953]], "atoms_ang": ["Ni 0.000 0.000 0.000", "Al 0.000 -0.674 2.384"]}}, "path_r2SCAN": {"columns": ["strain_percent", "stress_GPa", "energy_meV_per_atom", "volume_change_percent", "strain_along_x_percent", "strain_along_y_percent", "the_Ni–Al_bond_that_stretches_most_ang"], "rows": ["0.0 | 0.01 | 0.0 | 0.0 | 0.0 | 0.0 | 2.477", "1.0 | 2.61 | 0.9 | 0.5 | 0.1 | -0.5 | 2.497", "2.5 | 6.33 | 5.8 | 1.3 | 0.1 | -1.3 | 2.527", "5.0 | 11.7 | 22.2 | 2.7 | 0.2 | -2.4 | 2.579", "7.5 | 16.2 | 47.2 | 4.2 | 0.2 | -3.3 | 2.633", "10.0 | 19.7 | 79.0 | 5.6 | 0.2 | -4.2 | 2.689", "12.5 | 22.3 | 115.6 | 7.0 | 0.2 | -5.0 | 2.746", "15.0 | 24.0 | 155.7 | 8.3 | 0.1 | -5.9 | 2.805", "17.5 | 24.9 | 197.5 | 9.6 | 0.0 | -6.8 | 2.864", "20.0 | 25.2 | 239.9 | 10.7 | -0.1 | -7.6 | 2.926", "22.5 | 25.0 | 281.9 | 11.9 | -0.2 | -8.5 | 2.988", "25.0 | 24.5 | 323.0 | 12.9 | -0.3 | -9.4 | 3.049"]}, "tests_of_stability_r2SCAN": {"columns": ["strain_percent", "lowest_phonon", "stiffness_of_the_softest_long_wave_GPa"], "rows": ["10.0 | 0.40i THz at q = (0.5, 0.5, 0) | 7.6", "12.5 | 1.90i THz at q = (0.5, 0.5, 0) | 4.4", "15.0 | 2.57i THz at q = (0.5, 0.5, 0) | -0.7", "17.5 | 3.04i THz at q = (0.5, 0.5, 0) | -6.8"]}, "path_PBEsol_strain_percent_and_stress_GPa": "0.0 0.03; 1.0 2.49; 2.5 5.97; 5.0 11.1; 7.5 15.2; 10.0 18.5; 12.5 20.7; 15.0 22.2; 17.5 22.8; 20.0 23.0; 22.5 22.7; 25.0 22.2", "path_RPBE_strain_percent_and_stress_GPa": "0.0 -0.01; 1.0 2.14; 2.5 5.16; 5.0 9.58; 7.5 13.1; 10.0 15.9; 12.5 17.8; 15.0 19.1; 17.5 19.5; 20.0 19.6; 22.5 19.3; 25.0 18.8", "at_the_highest_stress_r2SCAN": {"space_group": "C2/m (12)", "stresses_xx_yy_zz_yz_xz_xy_GPa_tension_positive": [-0.01, 0.0, 25.2, 0.01, 0.0, 0.0], "bonds_in_the_cell_with_their_lengths_unstrained_and_here_ang": ["2 Ni–Al: 2.48 to 2.93", "2 Ni–Ni: 2.86 to 3.12", "2 Al–Al: 2.86 to 3.12", "2 Ni–Al: 2.48 to 2.54", "4 Ni–Al: 2.48 to 2.44", "1 Ni–Ni: 2.86 to 2.74", "1 Al–Al: 2.86 to 2.74"], "structure": {"cell_ang": [[2.02, 0.623, 2.29], [-2.02, 0.623, 2.29], [0.0, -2.491, 1.137]], "atoms_ang": ["Ni 0.000 0.000 0.000", "Al 0.000 -0.623 2.859"]}}, "run_times": ["r²SCAN relaxation of the crystal, in VASP (2 atoms): 230 s on 16 vCPUs (AMD EPYC).", "r²SCAN relaxations along the path, in VASP, 2 runs (2 atoms): 873 to 1,289 s each on 16 vCPUs (AMD EPYC).", "r²SCAN single point at the peak, and a trial of moments, in VASP (2 atoms): 778 s on 16 vCPUs (AMD EPYC).", "r²SCAN phonons and stiffness of the unstrained crystal, in VASP (32 atoms): 2,996 s on 32 vCPUs (AMD EPYC).", "r²SCAN phonons and stiffness of the strained crystal, in VASP, 4 runs (32 atoms): 11,514 to 13,722 s each on 32 vCPUs (AMD EPYC, Intel Xeon).", "PBEsol relaxation of the crystal, in VASP (2 atoms): 21 s on 16 vCPUs (AMD EPYC).", "PBEsol relaxations along the path, in VASP (2 atoms): 907 s on 16 vCPUs (AMD EPYC).", "RPBE relaxation of the crystal, in VASP (2 atoms): 35 s on 16 vCPUs (AMD EPYC).", "RPBE relaxations along the path, in VASP (2 atoms): 976 s on 16 vCPUs (AMD EPYC)."]}